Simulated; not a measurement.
{"material": "Pm-3m PdCu₃(111) on P-3m1 CaCd₂Sb₂(0001)", "family": "metals on semiconductors and insulators", "design": {"substrate": "CaCd2Sb2", "film": "PdCu3", "fit": 1}, "method": "One abrupt interface between two stoichiometric slabs in vacuum, at 0 K, with the film strained to the substrate. Indices are on the axes of each space group's standard setting. Each crystal was relaxed beforehand in r²SCAN+rVV10 in VASP. The learned potential PET-MAD ranked its faces and endings, and with D3 chose the arrangement, and but for magnetic metals and some other magnets set the film's thinning and inner displacements and each slab's far face, which DFT holds as they are. r²SCAN+rVV10 in our DFT code (PAW, 480 eV, dipole correction) relaxed up to 6 Å on each side of the interface, and the same atoms of each slab alone, for up to three pairs of endings. The values are those of the pair with the highest work of separation less the cost of its two cuts, which is the potential's less what the bare slabs gain in DFT. Band edges are those of the unstrained bulk crystals in HSE06, plus any spin–orbit shift from r²SCAN in VASP, lined up by the atoms' potentials in each slab's middle, and followed to the interface along any field there.", "check_against_measurements": {"summary": "The barriers were compared with published measurements on 249 pairs, whatever face was measured and with a pair's two barriers related by its measured gap, and were 0.45 eV off for electrons and 0.53 for holes (root mean square), with the largest misses on wide gaps. Their differences between two substrates under one metal beat predicting none, though for electrons only narrowly without the gaps of over 5 eV, but those between two metals on one substrate didn't: they were 0.44 eV off against 0.38, though 70% of those measured at 0.2 eV or more had the right sign. The works were compared with those of 62 pairs, mostly from liquid drops on ceramics or glass and then raised by 28% (the median by which the solid metals' calculated surface energies exceed their liquids' measured surface tensions), and were 0.76 J/m² too high on average, most of all on nitrides, SiC and diamond, and their differences were worse than predicting none (1.04 against 0.54 J/m²). The dipole is unchecked. Where two metals' barriers were calculated to differ by 0.65 eV or more, the measured difference was typically a third of that, so a ranking of metals is the calculation's, and may not hold in real contacts. The 25 electron barriers that were calculated at 0.6 eV or less, with 1.5 eV or more for holes, were 0.5 eV too low on average. About a fifth of the library was added after this comparison: most of its magnets, ordered alloys and semimetals, every crystal of over 24 atoms, and those with Pr, Nd or a noble gas. Eleven electron barriers with those metals, seven of them Cr's, were then 0.77 eV off, or 0.43 without Cr on BN, which was 2.2 eV too low. Three more were stopped unfinished.", "properties": {"electron barrier": {"bar": "missed, with an error in a change of substrate of 0.63 eV, against a bar of 0.40 and 1.31 for predicting no change", "least_change_taken_as_resolved": "0.65 eV"}, "hole barrier": {"bar": "missed, with an error in a change of substrate of 0.80 eV, against a bar of 0.40 and 1.71 for predicting no change", "least_change_taken_as_resolved": "0.8 eV"}}, "failed": {"a barrier's change between two metals on one substrate": "an error of 0.44 eV, against a bar of 0.40 and 0.38 for predicting no change", "work of separation": "an error in a change of 1.04 J/m², against a bar of 0.45 and 0.54 for predicting no change"}}, "known_limit": "Against measurements of liquid metals on crystals with a gap, this method's works of separation did worse than predicting no change. They are those of ideal, clean faces, and can be many times the measured ones, above all on diamond, SiC and nitrides.", "warnings": ["Nothing tests how far the two crystals would react in time, or whether this interface could be grown. Other faces, endings or oxygen contents can give very different values."], "substrate": {"formula": "CaCd2Sb2", "space_group": "P-3m1", "lattice_lengths_A": [4.666, 4.666, 7.579], "face": "(0001)", "cells_in_the_ending": 1, "outer_planes_before_relaxing": "Cd, Sb at 1.0 Å, Ca at 2.8 Å", "on_the_relaxed_bare_face": "each element's outermost atom lies at a depth of 0.0 Å for Cd, 0.6 Å for Sb and 2.5 Å for Ca", "hse06_gap_eV": 0.58, "r2scan_rvv10_gap_without_spin_orbit_coupling_eV": 0.54, "spin_orbit_coupling_included": true, "bare_ionisation_energy_eV": 4.0, "bare_electron_affinity_eV": 3.42}, "film": {"formula": "PdCu3", "space_group": "Pm-3m", "lattice_lengths_A": [3.665, 3.665, 3.665], "face": "(111)", "cells_in_the_ending": 1, "outer_planes_before_relaxing": "PdCu₃, PdCu₃ at 2.1 Å", "on_the_relaxed_bare_face": "each element's outermost atom lies at a depth of 0.0 Å for Pd and 0.1 Å for Cu", "note": "The lattice lengths are the unstrained crystal's, and the bare levels the strained film's.", "bare_work_function_eV": 4.83}, "fit": "3 cells of PdCu₃(111) on 4 of CaCd₂Sb₂(0001), with [11-2] along [11-20], in 75.4 Å² and 132 atoms; the film is strained by +3.9% and +3.9% in the plane and −2.3% along its normal", "values": {"electron_barrier_eV": 0.44, "hole_barrier_eV": 0.14, "work_of_separation_J_per_m2": 1.71, "shortest_distance_across_A": 2.6, "interface_dipole_eV": 0.96}, "standard_errors": {}, "definitions": {"electron_barrier_eV": "The substrate's conduction edge less the Fermi level.", "hole_barrier_eV": "The Fermi level less the substrate's valence edge.", "work_of_separation_J_per_m2": "The energy to part the interface into two relaxed slabs, with the film still strained.", "shortest_distance_across_A": "The shortest distance between an atom of the substrate and one of the film.", "interface_dipole_eV": "How far joining raises the film's levels against the substrate's, from where a common vacuum level puts them."}, "search": ["the learned potential PET-MAD, with D3's dispersion, relaxed 32 placings, and has a work of separation of 1.86 J/m² for this one", "CaCd₂Sb₂ ends, before relaxing and in one cell of its face, in Cd, Sb at 1.0 Å, Ca at 2.8 Å", "PdCu₃ ends, before relaxing and in one cell of its face, in PdCu₃, PdCu₃ at 2.1 Å"], "other_endings": [], "bonding": "shortest distance across 2.60 Å (Cu–Cd, the film's atom first); contacts within 1.17 times their covalent radii and 0.7 Å of both atoms' shortest: Cu–Cd 11.9 per nm² at 2.60–2.65 Å, Pd–Cd 4.0 per nm² at 2.71–2.74 Å, Cu–Sb 4.0 per nm² at 2.88 Å, Pd–Sb 4.0 per nm² at 2.90–2.93 Å", "structure": {"cell_A": [[9.332, 0.0, 0.0], [-4.666, 8.081, 0.0], [0.0, 0.0, 46.08]], "symbols": "Cd Sb Ca Sb Cd Cd Sb Ca Sb Cd Cd Sb Ca Sb Cd Cd Sb Ca Sb Cd Cd Sb Ca Sb Cd Cd Sb Ca Sb Cd Cd Sb Ca Sb Cd Cd Sb Ca Sb Cd Cd Sb Ca Sb Cd Cd Sb Ca Sb Cd Cd Sb Ca Sb Cd Cd Sb Ca Sb Cd Pd Cu Cu Cu Pd Cu Cu Cu Pd Cu Cu Cu Pd Cu Cu Cu Pd Cu Cu Cu Pd Cu Cu Cu Pd Cu Cu Cu Pd Cu Cu Cu Pd Cu Cu Cu Pd Cu Cu Cu Pd Cu Cu Cu Pd Cu Cu Cu Pd Cu Cu Cu Pd Cu Cu Cu Pd Cu Cu Cu Pd Cu Cu Cu Pd Cu Cu Cu Pd Cu Cu Cu", "substrate_atoms": 60, "positions_from_the_learned_potential_A": [[2.33, 1.35, 6.86], [-0.0, 2.7, 7.41], [0.0, 0.0, 9.37], [2.33, 1.35, 11.14], [-0.0, 2.69, 12.16], [2.33, 1.35, 14.12], [-0.0, 2.69, 15.13], [0.0, 0.0, 16.93], [2.33, 1.35, 18.72], [-0.0, 2.69, 19.73], [2.33, 1.35, 21.7], [-0.0, 2.7, 22.7], [-4.61, 8.08, 24.42], [2.48, 1.61, 26.36], [-0.0, 2.67, 26.91], [-0.0, 5.39, 6.86], [-2.34, 6.74, 7.41], [-2.33, 4.04, 9.37], [-0.0, 5.39, 11.14], [-2.33, 6.73, 12.16], [-0.0, 5.39, 14.12], [-2.33, 6.73, 15.13], [-2.33, 4.04, 16.93], [-0.0, 5.39, 18.72], [-2.33, 6.73, 19.73], [-0.0, 5.39, 21.7], [-2.33, 6.73, 22.71], [6.95, 3.99, 24.41], [-0.3, 5.36, 26.33], [-2.47, 7.04, 26.88], [7.0, 1.35, 6.86], [4.66, 2.7, 7.41], [4.67, 0.0, 9.37], [7.0, 1.35, 11.14], [4.67, 2.69, 12.16], [7.0, 1.35, 14.12], [4.67, 2.69, 15.13], [4.67, -0.0, 16.93], [7.0, 1.35, 18.72], [4.67, 2.69, 19.73], [7.0, 1.35, 21.7], [4.65, 2.69, 22.71], [-0.01, 8.08, 24.46], [7.13, 1.11, 26.31], [5.03, 2.71, 26.9], [4.66, 5.39, 6.86], [2.33, 6.74, 7.41], [2.33, 4.04, 9.37], [4.67, 5.39, 11.14], [2.33, 6.73, 12.16], [4.67, 5.39, 14.12], [2.33, 6.73, 15.13], [2.33, 4.04, 16.93], [4.67, 5.39, 18.72], [2.33, 6.73, 19.73], [4.67, 5.39, 21.7], [2.33, 6.75, 22.71], [2.3, 4.1, 24.44], [4.64, 5.42, 26.57], [2.1, 6.47, 26.92], [0.0, 2.74, 39.22], [-2.3, 6.72, 39.15], [2.36, 1.44, 39.15], [9.26, 0.04, 39.15], [1.56, 0.04, 37.17], [-0.77, 4.06, 37.15], [-0.77, 1.4, 37.15], [1.53, 2.73, 37.15], [3.11, 2.73, 35.12], [0.78, 1.38, 35.11], [0.78, 4.08, 35.11], [3.1, 0.04, 35.11], [0.0, 2.73, 33.07], [-2.33, 6.77, 33.09], [2.33, 1.39, 33.07], [-0.01, 0.04, 33.08], [1.54, 0.01, 31.05], [-0.78, 4.1, 31.03], [-0.78, 1.37, 31.02], [1.58, 2.73, 31.02], [3.09, 2.68, 28.87], [0.79, 1.36, 29.04], [5.38, 6.72, 29.05], [3.17, 0.07, 29.08], [4.67, 5.43, 39.22], [7.03, 1.33, 39.15], [-2.3, 4.14, 39.15], [4.6, 2.73, 39.15], [6.22, 2.73, 37.17], [3.9, 6.76, 37.15], [3.9, 4.1, 37.15], [-3.13, 5.43, 37.15], [-1.55, 5.43, 35.12], [5.45, 4.08, 35.11], [-3.88, 6.78, 35.11], [-1.56, 2.73, 35.11], [4.67, 5.43, 33.04], [7.0, 1.4, 33.07], [-2.33, 4.09, 33.08], [4.67, 2.73, 33.09], [6.21, 2.77, 31.04], [3.85, 6.84, 31.02], [3.86, 4.02, 31.02], [-3.04, 5.43, 31.02], [-1.48, 5.42, 28.88], [5.44, 4.18, 29.05], [5.43, 1.31, 29.09], [-1.56, 2.75, 29.04], [4.67, 0.04, 39.22], [2.37, 4.03, 39.15], [2.36, 6.83, 39.15], [-0.07, 5.43, 39.15], [1.56, 5.43, 37.17], [3.9, 1.37, 37.15], [-0.77, 6.79, 37.15], [6.2, 0.04, 37.15], [7.78, 0.04, 35.12], [0.78, 6.77, 35.11], [5.45, 1.39, 35.11], [3.1, 5.43, 35.11], [4.67, 0.04, 33.07], [2.34, 4.07, 33.08], [2.33, 6.77, 33.08], [0.01, 5.42, 33.07], [1.59, 5.42, 31.03], [3.87, 1.42, 31.05], [-0.8, 6.75, 31.06], [6.27, 0.04, 31.06], [7.74, 0.11, 28.86], [0.71, 6.84, 29.11], [0.79, 4.08, 29.02], [3.21, 5.39, 29.05]], "relaxed_positions_A": [[2.33, 1.35, 6.86], [-0.0, 2.7, 7.41], [0.0, 0.0, 9.37], [2.33, 1.35, 11.14], [0.0, 2.69, 12.16], [2.33, 1.35, 14.12], [0.0, 2.69, 15.13], [0.0, 0.0, 16.93], [2.33, 1.35, 18.72], [0.0, 2.69, 19.73], [2.33, 1.35, 21.7], [0.01, 2.7, 22.69], [-4.58, 8.09, 24.46], [2.44, 1.58, 26.27], [-0.01, 2.67, 27.02], [-0.0, 5.39, 6.86], [-2.34, 6.74, 7.41], [-2.33, 4.04, 9.37], [0.0, 5.39, 11.14], [-2.33, 6.73, 12.16], [0.0, 5.39, 14.12], [-2.33, 6.73, 15.13], [-2.33, 4.04, 16.93], [0.0, 5.39, 18.72], [-2.33, 6.73, 19.73], [0.0, 5.39, 21.7], [-2.32, 6.71, 22.7], [6.96, 3.98, 24.45], [-0.24, 5.35, 26.28], [-2.38, 7.03, 26.97], [7.0, 1.35, 6.86], [4.66, 2.7, 7.41], [4.67, 0.0, 9.37], [7.0, 1.35, 11.14], [4.67, 2.69, 12.16], [7.0, 1.35, 14.12], [4.67, 2.69, 15.13], [4.67, 0.0, 16.93], [7.0, 1.35, 18.72], [4.67, 2.69, 19.73], [7.0, 1.35, 21.7], [4.65, 2.69, 22.7], [-0.0, 8.08, 24.45], [7.11, 1.15, 26.26], [4.95, 2.66, 26.96], [4.66, 5.39, 6.86], [2.33, 6.74, 7.41], [2.33, 4.04, 9.37], [4.67, 5.39, 11.14], [2.33, 6.73, 12.16], [4.67, 5.39, 14.12], [2.33, 6.73, 15.13], [2.33, 4.04, 16.93], [4.67, 5.39, 18.72], [2.33, 6.73, 19.73], [4.67, 5.39, 21.7], [2.35, 6.75, 22.7], [2.3, 4.12, 24.46], [4.67, 5.43, 26.61], [2.12, 6.54, 26.98], [-0.01, 2.7, 39.28], [-2.32, 6.68, 39.21], [2.35, 1.41, 39.21], [9.25, 0.0, 39.21], [1.54, 0.0, 37.23], [-0.78, 4.02, 37.21], [-0.78, 1.37, 37.21], [1.52, 2.7, 37.21], [3.1, 2.7, 35.18], [0.77, 1.35, 35.17], [0.77, 4.05, 35.17], [3.09, 0.0, 35.17], [-0.0, 2.71, 33.14], [-2.34, 6.74, 33.15], [2.32, 1.35, 33.14], [-0.02, 0.02, 33.14], [1.54, -0.0, 31.11], [-0.77, 4.1, 31.11], [-0.79, 1.37, 31.1], [1.58, 2.73, 31.1], [3.06, 2.67, 28.92], [0.78, 1.38, 29.14], [5.39, 6.74, 29.08], [3.19, 0.07, 29.16], [4.65, 5.39, 39.28], [7.02, 1.3, 39.21], [-2.32, 4.1, 39.21], [4.58, 2.7, 39.21], [6.21, 2.7, 37.23], [3.88, 6.72, 37.21], [3.88, 4.06, 37.21], [-3.15, 5.39, 37.21], [-1.57, 5.39, 35.18], [5.43, 4.04, 35.17], [-3.9, 6.74, 35.17], [-1.58, 2.7, 35.17], [4.66, 5.41, 33.08], [6.99, 1.38, 33.14], [-2.33, 4.07, 33.15], [4.66, 2.72, 33.15], [6.21, 2.77, 31.11], [3.85, 6.84, 31.05], [3.86, 4.01, 31.06], [-3.03, 5.43, 31.06], [-1.44, 5.41, 28.93], [5.46, 4.17, 29.08], [5.43, 1.33, 29.16], [-1.54, 2.77, 29.14], [4.65, 0.0, 39.28], [2.35, 3.99, 39.21], [2.35, 6.79, 39.21], [-0.08, 5.39, 39.21], [1.54, 5.39, 37.23], [3.88, 1.33, 37.21], [-0.78, 6.75, 37.21], [6.18, 0.0, 37.21], [7.76, 0.0, 35.18], [0.77, 6.73, 35.17], [5.43, 1.35, 35.17], [3.09, 5.39, 35.17], [4.66, 0.02, 33.13], [2.33, 4.06, 33.14], [2.33, 6.76, 33.15], [0.02, 5.41, 33.14], [1.6, 5.42, 31.09], [3.87, 1.43, 31.12], [-0.8, 6.73, 31.12], [6.28, 0.04, 31.12], [7.75, 0.15, 28.9], [0.73, 6.86, 29.17], [0.81, 4.07, 29.11], [3.21, 5.39, 29.09]], "largest_force_eV_per_A": 0.016}, "run_times": ["structure search with the learned potential PET-MAD and D3 (132 atoms): 154 s on 16 vCPUs (AMD EPYC).", "r²SCAN+rVV10 potentials and edges of a bulk crystal in our DFT code (5 atoms): 4 s on 16 vCPUs (AMD EPYC).", "HSE06 band edges of a bulk crystal in our DFT code (5 atoms): 7 s on 16 vCPUs (AMD EPYC).", "r²SCAN+rVV10 relaxation of a slab in our DFT code, 3 runs (60 to 132 atoms): 49 to 553 s each on 16 vCPUs (AMD EPYC, Intel Xeon).", "r²SCAN+rVV10 single point of a slab in our DFT code, 3 runs (60 to 132 atoms): 111 to 627 s each on 16 vCPUs (AMD EPYC, Intel Xeon)."]}